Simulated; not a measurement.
{"formula": "Mn6NiRh", "space_group": "P4/mmm", "property": "orbital make-up of the electronic states", "method": {"name": "r²SCAN, with Löwdin's projections of the states", "program": "our DFT code", "known_error": "In our tests on 61 crystals, our DFT code and VASP agreed within 0.05 eV on a centre and 1 point on a share nine times in ten, but another choice of orbitals often changes a share by 10 to 60% of itself, and typically moves a centre by 0.1 eV, or by 0.3 for an early metal's d and 0.7 for a metal's p."}, "notes": ["Our DFT code projects the states on free atoms' orbitals, made orthogonal by Löwdin's method, and our own script averages over energy, so counts and shares are approximate.", "A shell's centre is the mean energy of the middle 80% of its filled states, over all its element's atoms, and its marks are the means around their 10% and 90% points. Its count includes its share of the bonds, so a formally empty shell has one too.", "Energies are from the Fermi level, and states are counted down to −12 eV. A shell may have gaps between its marks, so its centre is a mean and needn't be a level. Weight in a distant band can pull a mark far out, and the centre too.", "Densities of states are of both spins, and are converged to about 5%, except beside narrow peaks and in dips. Those at the Fermi level are averaged over about 0.1 eV, so beside a steep edge they take in its tail.", "The rest of the states lies in shells that aren't named, such as most elements' outer s, or in no orbital, as between the atoms. Most metals' empty p shells aren't projected on, so their neighbours' counts and shares take in part of that weight.", "The remaining notes are on the crystal's structure and ground state.", "A non-collinear magnetic order, of which none was calculated, may be lower.", "r²SCAN can give a metal moments that are too large, or that the real one lacks, and can choose the wrong order.", "r²SCAN's large moments on Mn made several metals' volumes over 5% too large in our tests."], "structure": {"cell": {"a": 3.813, "c": 7.385}, "sites": [["Mn", "1a", 0, 0, 0], ["Mn", "1b", 0, 0, 0.5], ["Mn", "4i", 0, 0.5, 0.2429], ["Ni", "1c", 0.5, 0.5, 0], ["Rh", "1d", 0.5, 0.5, 0.5]], "relaxed_in": "r²SCAN", "starting_structure": "a guess, made by putting other elements into another crystal's structure, and relaxing or resizing it with learned potentials"}, "values": {"filled_shells": {"Mn 3d": {"electrons_per_atom": 5.6, "centre_eV": -3.42, "lower_mark_eV": -4.9, "upper_mark_eV": -1.4}, "Ni 3d": {"electrons_per_atom": 8.9, "centre_eV": -2.36, "lower_mark_eV": -4.0, "upper_mark_eV": -1.4}, "Rh 4d": {"electrons_per_atom": 8.5, "centre_eV": -3.02, "lower_mark_eV": -5.0, "upper_mark_eV": -1.3}}, "states_at_the_fermi_level_per_eV_per_atom": 0.48, "mean_states_per_eV_per_atom_in_ranges_from_the_fermi_level": {"−1.5 to 0 eV": 0.62, "−0.3 to 0 eV": 0.37, "0 to 0.3 eV": 0.59, "0 to 1.5 eV": 1.18}, "shares_at_the_fermi_level_percent": {"Mn 3d": 63, "Ni 3d": 12, "Rh 4d": 4, "the rest": 21}, "states_at_the_fermi_level_per_eV_per_atom_of_its_element": {"Mn 3d": 0.41, "Ni 3d": 0.46, "Rh 4d": 0.15}}, "ground_state": {"method": "r²SCAN", "program": "our DFT code", "energy_above_hull_meV_per_atom": 18, "magnetic_order": "ferrimagnetic"}, "notes_on_the_results": {"notes": ["Within 1.5 eV of the Fermi level the density of states, per eV and atom and averaged over about 0.1 eV, is highest (1.81) at +0.80 eV. Within 1.5 eV of the Fermi level it is lowest (0.32) at −0.30 eV."]}, "run_times": {"this_property": ["Our DFT code, r²SCAN single point with density of states (8 atoms, 405 k-points, 2,601-point k-mesh for the density of states, spin-polarised): 34 s on 16 vCPUs (Intel Xeon)."]}}